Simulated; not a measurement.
{"title": "Zr dissolved in Ti₂AlC", "series": ["Guests in Ti₂AlC, on the Al site", "Guests in Ti₂AlC, on the Ti site", "Zr in conducting carbides, on a metal's site"], "method": "Plane-wave PAW DFT in our DFT code, in a neutral periodic cell of the ideal crystal, of fixed size, at 0 K, with no zero-point energy or spin–orbit coupling. The learned potential PET-OMat-S 1.0 proposed starting structures, and gives none of the values. r²SCAN relaxed them with quicker settings: a 2×2×2 k-mesh, a smearing of 0.2 eV, coarser grids, larger cores for a host's late metals, and plane waves that fade out around 390 eV. r²SCAN's energies are single points at those structures, on a 6×6×5 mesh (interpolated from a coarser one) with that cutoff at 390 eV and a search for lower electronic and magnetic states, and are extrapolated from a smearing of 0.1 eV to none. PBEsol, RPBE and optB86b-vdW gave single points on the coarse mesh, with spin only where r²SCAN has moments and with those structures stretched to each one's own lattice, and take r²SCAN's correction for the mesh.", "definitions": "A solution energy is that of putting one guest atom in the crystal, and is positive where that costs energy. The guest comes from hexagonal close-packed Zr. A removed host atom joins its own pure element (hexagonal close-packed Ti; face-centred cubic Al; diamond), so energies for different sites aren't for one equilibrium. A relaxation volume is by how much the defect would swell the crystal at a fixed shape (which the bulk modulus also assumes), from the cell's pressure. The strain energy is roughly what that swelling would take off the solution energy, and hasn't been taken off.", "known_errors": "These solution energies haven't been checked against measurements. In tests, a final mesh 1.6 times as dense moved 9 solution energies by 0.03 eV on average (0.9% of their size, and 0.06 eV at most). Cells of twice the size moved 15 solution energies by 0.05 eV on average (1.4% of their size, and 0.19 eV at most). VASP in our DFT code's place moved 9 solution energies by 0.01 eV on average (0.3% of their size, and 0.03 eV at most).", "host": {"name": "Ti₂AlC", "structure": "layered MAX phase", "space_group": "P6_3/mmc (194)", "r²SCAN lattice constants, Å": [3.055, 3.055, 13.717], "r²SCAN bulk modulus, GPa": 147, "supercell": "128 sites, at least 12.22 Å from their images", "formation energy, eV per atom": {"r²SCAN": -0.83, "PBEsol": -0.77, "RPBE": -0.74, "optB86b-vdW": -0.77}, "r²SCAN mean Bader charges, e": {"Ti": 1.45, "Al": -0.82, "C": -2.07}}, "sites": {"on the Ti site": {"solution energy, eV": {"against pure Ti": {"r²SCAN": 0.46, "PBEsol": 0.44, "RPBE": 0.36, "optB86b-vdW": 0.4}}, "agreement": "r²SCAN, PBEsol, RPBE and optB86b-vdW put it from 0.36 to 0.46 eV, a spread of 22% of r²SCAN's value.", "in r²SCAN": {"guest's nearest atoms' distances, Å": {"C": [2.23, 2.23, 2.23]}, "guest's Bader charge, e": 1.53, "guest's Bader volume, Å³": 13.6, "guest's moment, μB": 0.0, "relaxation volume, Å³": 7.4, "those distances in the perfect crystal, Å": {"C": [2.1, 2.1, 2.1]}, "guest's distance from the site, Å": 0.15, "largest move of a host atom, Å": 0.16, "strain energy of the fixed cell, eV": 0.01, "atoms around the guest (x y z from it, Å)": "C 0.00 1.80 1.32; C -1.56 -0.90 1.32; C 1.56 -0.90 1.32; Al -1.66 0.96 -2.18; Al 1.66 0.96 -2.18; Al 0.00 -1.92 -2.18; Ti -1.53 0.88 2.44; Ti 1.53 0.88 2.44; Ti 0.00 -1.77 2.44; Ti -1.54 2.67 0.16; Ti -3.08 0.00 0.16; Ti 1.54 2.67 0.16; Ti -1.54 -2.67 0.16; Ti 3.08 0.00 0.16; Ti 1.54 -2.67 0.16"}}, "on the Al site": {"solution energy, eV": {"against pure Al": {"r²SCAN": 1.32, "PBEsol": 1.22, "RPBE": 1.29, "optB86b-vdW": 1.25}}, "agreement": "r²SCAN, PBEsol, RPBE and optB86b-vdW put it from 1.22 to 1.32 eV, a spread of 8% of r²SCAN's value.", "in r²SCAN": {"guest's nearest atoms' distances, Å": {"Ti": [2.91, 2.91, 2.92, 2.92, 2.92, 2.92], "Al": [3.08, 3.08, 3.09, 3.09, 3.1, 3.1]}, "guest's Bader charge, e": 0.17, "guest's Bader volume, Å³": 21.5, "guest's moment, μB": 0.29, "relaxation volume, Å³": 4.3, "those distances in the perfect crystal, Å": {"Ti": [2.89, 2.89, 2.89, 2.89, 2.89, 2.89], "Al": [3.05, 3.05, 3.05, 3.05, 3.05, 3.05]}, "guest's distance from the site, Å": 0.01, "largest move of a host atom, Å": 0.06, "strain energy of the fixed cell, eV": 0.0, "atoms around the guest (x y z from it, Å)": "Ti 0.00 1.77 2.32; Ti 0.00 1.76 -2.32; Ti -1.54 -0.90 -2.31; Ti -1.54 -0.90 2.31; Ti 1.54 -0.90 2.31; Ti 1.54 -0.90 -2.31; Al 1.51 2.69 0.00; Al -1.51 2.69 0.00; Al -3.09 -0.06 0.00; Al 3.09 -0.06 0.00; Al -1.58 -2.66 0.00; Al 1.58 -2.67 0.00"}}}, "run_times": ["r²SCAN relaxation of the perfect supercell, in our DFT code (128 atoms): 74 s on 16 vCPUs (AMD EPYC).", "r²SCAN single points at the full cutoff, on the fine mesh with a search for lower electronic states, and on the coarse mesh, in our DFT code (128 atoms): 352 s on 32 vCPUs (AMD EPYC).", "single points in PBEsol, RPBE, optB86b-vdW, in our DFT code (128 atoms): 175 s on 8 vCPUs (AMD EPYC).", "relaxations of a reference crystal or molecule in each functional, in our DFT code, 10 runs (1 to 8 atoms): 4 to 49 s each on 8 vCPUs (AMD EPYC, Intel Xeon).", "a search for single sites' forms with the learned potential PET-OMat-S 1.0, which only proposes structures, 2 runs (128 atoms): 70 to 81 s each on 4 vCPUs (AMD EPYC).", "r²SCAN relaxations of one site, in our DFT code, 2 runs (128 atoms): 94 to 96 s each on 8 vCPUs (AMD EPYC 9755).", "r²SCAN single points at the full cutoff, on the fine mesh with a search for lower electronic states, and on the coarse mesh, in our DFT code, 2 runs (128 atoms): 34 to 49 s each on one H100.", "single points in PBEsol, RPBE, optB86b-vdW, in our DFT code, 2 runs (128 atoms): 13 to 26 s each on one H100."]}